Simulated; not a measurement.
{"series": "Ordered monolayers: R = dodecyl; bare tetragonal SrTiO₃(001), SrO-ended; 4.95 molecules per nm²", "what_changes": "the head", "about": "These values are gathered from the members' own records, and the series may have further members that aren't given here. A pair of members is compared in the methods that have both. The methods disagree on it if two put it in opposite orders, each by more than any stated margin, and it's otherwise too close to tell if one is within that margin. Signs are counted likewise. A percentage is null where the mean size is within the margin. Agreement between methods doesn't show that they're right.", "quantities": [{"quantity": "the energy of the equation, per molecule, in eV", "methods_and_checks": ["Plane-wave PAW DFT in VASP 6.6.1, at 0 K with no vibrations. rev-vdW-DF2 relaxed the structures, and r²SCAN+rVV10, optB88-vdW and BEEF-vdW are single points on those. This slab is thin: with four more planes, one layer's change of work function grew by 0.29 eV (12%), and the energy moved by at most 0.05 eV (4%). These calculations missed our marks against measured monolayers, as their changes of work function are off by 69 to 87%, mostly too negative, and their energies are unchecked. A second, harder search of 55 random layers found a packing over 0.1 eV lower for 3 of them, by up to 0.3 eV (16%). It moved their changes of work function, which depend strongly on the packing, by about 0.14 eV (12%) on average, and by up to 1.6 eV."], "members": [{"member": "R–COOH → RCOO* + H*", "note": "One of the face's Sr has moved by 0.8 Å under the layer, and the values include that change of the face.", "rev-vdW-DF2": -2.91, "r²SCAN+rVV10": -3.11, "optB88-vdW": -3.48, "BEEF-vdW": -2.6}, {"member": "R–NH₂ → RNH₂*", "rev-vdW-DF2": -1.67, "r²SCAN+rVV10": -1.74, "optB88-vdW": -2.15, "BEEF-vdW": -1.25}, {"member": "R–OH → RO* + H*", "rev-vdW-DF2": -2.15, "r²SCAN+rVV10": -2.28, "optB88-vdW": -2.65, "BEEF-vdW": -1.76}, {"member": "R–PO(OH)₂ → RPO₃H* + H*", "rev-vdW-DF2": -3.65, "r²SCAN+rVV10": -3.92, "optB88-vdW": -4.25, "BEEF-vdW": -3.05}, {"member": "R–SH → RS* + H*", "note": "Protons moved as it relaxed. In each cell the molecules have given 2 to the face, where by the equation they give 3. The values are of the relaxed structure.", "rev-vdW-DF2": -2.08, "r²SCAN+rVV10": -2.22, "optB88-vdW": -2.56, "BEEF-vdW": -1.7}, {"member": "R–SO₃H → RSO₃* + H*", "rev-vdW-DF2": -3.4, "r²SCAN+rVV10": -3.67, "optB88-vdW": -4.0, "BEEF-vdW": -2.95}], "agreement": {"margin": 0.1, "all methods": {"on_each_member's_sign": {"agree": 6, "disagree": 0}, "on_each_pair's_order": {"agree": 13, "disagree": 0, "too_close_to_tell": 2}}, "r²SCAN+rVV10 against rev-vdW-DF2": {"on_each_member's_sign": {"agree": 6, "disagree": 0}, "on_each_pair's_order": {"agree": 14, "disagree": 0, "too_close_to_tell": 1}, "mean_difference": -0.18, "mean_absolute_difference_as_percent_of_the_mean_size": 6.8, "mean_absolute_difference_in_changes_between_members_as_percent_of_their_mean_size": 10.1}, "optB88-vdW against rev-vdW-DF2": {"on_each_member's_sign": {"agree": 6, "disagree": 0}, "on_each_pair's_order": {"agree": 14, "disagree": 0, "too_close_to_tell": 1}, "mean_difference": -0.538, "mean_absolute_difference_as_percent_of_the_mean_size": 20.4, "mean_absolute_difference_in_changes_between_members_as_percent_of_their_mean_size": 7.0}, "BEEF-vdW against rev-vdW-DF2": {"on_each_member's_sign": {"agree": 6, "disagree": 0}, "on_each_pair's_order": {"agree": 13, "disagree": 0, "too_close_to_tell": 2}, "mean_difference": 0.425, "mean_absolute_difference_as_percent_of_the_mean_size": 16.1, "mean_absolute_difference_in_changes_between_members_as_percent_of_their_mean_size": 11.6}}}, {"quantity": "the change of work function, in eV", "methods_and_checks": ["Plane-wave PAW DFT in VASP 6.6.1, at 0 K with no vibrations. rev-vdW-DF2 relaxed the structures, and r²SCAN+rVV10, optB88-vdW and BEEF-vdW are single points on those. This slab is thin: with four more planes, one layer's change of work function grew by 0.29 eV (12%), and the energy moved by at most 0.05 eV (4%). These calculations missed our marks against measured monolayers, as their changes of work function are off by 69 to 87%, mostly too negative, and their energies are unchecked. A second, harder search of 55 random layers found a packing over 0.1 eV lower for 3 of them, by up to 0.3 eV (16%). It moved their changes of work function, which depend strongly on the packing, by about 0.14 eV (12%) on average, and by up to 1.6 eV."], "members": [{"member": "R–COOH → RCOO* + H*", "note": "One of the face's Sr has moved by 0.8 Å under the layer, and the values include that change of the face.", "rev-vdW-DF2": 1.98, "r²SCAN+rVV10": 2.17, "optB88-vdW": 2.02, "BEEF-vdW": 2.14}, {"member": "R–NH₂ → RNH₂*", "rev-vdW-DF2": -0.56, "r²SCAN+rVV10": -0.49, "optB88-vdW": -0.56, "BEEF-vdW": -0.58}, {"member": "R–OH → RO* + H*", "rev-vdW-DF2": 1.74, "r²SCAN+rVV10": 1.96, "optB88-vdW": 1.77, "BEEF-vdW": 1.88}, {"member": "R–PO(OH)₂ → RPO₃H* + H*", "rev-vdW-DF2": 1.71, "r²SCAN+rVV10": 1.91, "optB88-vdW": 1.75, "BEEF-vdW": 1.87}, {"member": "R–SH → RS* + H*", "note": "Protons moved as it relaxed. In each cell the molecules have given 2 to the face, where by the equation they give 3. The values are of the relaxed structure.", "rev-vdW-DF2": 1.92, "r²SCAN+rVV10": 2.07, "optB88-vdW": 1.96, "BEEF-vdW": 2.04}, {"member": "R–SO₃H → RSO₃* + H*", "rev-vdW-DF2": 1.99, "r²SCAN+rVV10": 2.21, "optB88-vdW": 2.02, "BEEF-vdW": 2.16}], "agreement": {"margin": 0.3, "all methods": {"on_each_member's_sign": {"agree": 6, "disagree": 0}, "on_each_pair's_order": {"agree": 5, "disagree": 0, "too_close_to_tell": 10}}, "r²SCAN+rVV10 against rev-vdW-DF2": {"on_each_member's_sign": {"agree": 6, "disagree": 0}, "on_each_pair's_order": {"agree": 5, "disagree": 0, "too_close_to_tell": 10}, "mean_difference": 0.175, "mean_absolute_difference_as_percent_of_the_mean_size": 10.6, "mean_absolute_difference_in_changes_between_members_as_percent_of_their_mean_size": 7.1}, "optB88-vdW against rev-vdW-DF2": {"on_each_member's_sign": {"agree": 6, "disagree": 0}, "on_each_pair's_order": {"agree": 5, "disagree": 0, "too_close_to_tell": 10}, "mean_difference": 0.03, "mean_absolute_difference_as_percent_of_the_mean_size": 1.8, "mean_absolute_difference_in_changes_between_members_as_percent_of_their_mean_size": 1.7}, "BEEF-vdW against rev-vdW-DF2": {"on_each_member's_sign": {"agree": 6, "disagree": 0}, "on_each_pair's_order": {"agree": 5, "disagree": 0, "too_close_to_tell": 10}, "mean_difference": 0.122, "mean_absolute_difference_as_percent_of_the_mean_size": 7.8, "mean_absolute_difference_in_changes_between_members_as_percent_of_their_mean_size": 7.9}}}]}